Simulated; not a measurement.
{"formula": "K4AtO6", "space_group": "R-3c", "property": "orbital make-up of the electronic states", "method": {"name": "r²SCAN, with Löwdin's projections of the states", "program": "our DFT code", "known_error": "In our tests on 61 crystals, our DFT code and VASP agreed within 0.05 eV on a centre and 1 point on a share nine times in ten, but another choice of orbitals often changes a share by 10 to 60% of itself, and typically moves a centre by 0.1 eV, or by 0.3 for an early metal's d and 0.7 for a metal's p."}, "notes": ["Our DFT code projects the states on free atoms' orbitals, made orthogonal by Löwdin's method, and our own script averages over energy, so counts and shares are approximate.", "A shell's centre is the mean energy of the middle 80% of its filled states, over all its element's atoms, and its marks are the means around their 10% and 90% points. Its count includes its share of the bonds, so a formally empty shell has one too.", "What a shell has below the lowest energy that is counted, as in the 2s bands of N, O and F, is left out, so its count can be short.", "Energies are from the Fermi level, and states are counted down to −12 eV, or −17 for K 3p. A shell may have gaps between its marks, so its centre is a mean and needn't be a level. Weight in a distant band can pull a mark far out, and the centre too.", "Densities of states are of both spins, and are converged to about 5%, except beside narrow peaks and in dips. Those at the Fermi level are averaged over about 0.1 eV, so beside a steep edge they take in its tail.", "The empty d shell of K isn't projected on, though those of Ca, Sr and Ba are. So the other atoms' figures take in part of that weight, and can read up to about a fifth higher than they would beside one of those three.", "The rest of the states lies in shells that aren't named, such as most elements' outer s, or in no orbital, as between the atoms. Most metals' empty p shells aren't projected on, so their neighbours' counts and shares take in part of that weight.", "These states are calculated without spin–orbit coupling, which would split At 6p.", "The remaining notes are on the crystal's structure and ground state.", "Nearly all the compounds of At from which the hull is built are copies of like elements' compounds, so a missing competing phase is likelier than usual.", "Spin–orbit coupling, left out unless a result names it, is strong in At. In our r²SCAN tests it raised four astatides' formation energies by 0.2 eV per At atom, lowered KAtF₄'s by as much, and narrowed the astatides' gaps by up to 0.9 eV.", "Without a U, r²SCAN can turn an insulating oxide or halide with moments into a metal.", "r²SCAN can give a metal moments that are too large, or that the real one lacks, and can choose the wrong order."], "caution": "The crystal's structure or ground state is in some doubt; see the notes after the results.", "values": {"filled_shells": {"K 3p": {"electrons_per_atom": 6.0, "centre_eV": -11.74, "lower_mark_eV": -11.9, "upper_mark_eV": -11.6}, "At 6p": {"electrons_per_atom": 1.5, "centre_eV": -4.8, "lower_mark_eV": -4.9, "upper_mark_eV": -4.7}, "O 2p": {"electrons_per_atom": 5.0, "centre_eV": -1.48, "lower_mark_eV": -4.2, "upper_mark_eV": -0.4}}, "states_at_the_fermi_level_per_eV_per_atom": 0.55, "mean_states_per_eV_per_atom_in_ranges_from_the_fermi_level": {"−1.5 to 0 eV": 1.2, "−0.3 to 0 eV": 0.61, "0 to 0.3 eV": 0.31, "0 to 1.5 eV": 0.062}, "shares_at_the_fermi_level_percent": {"O 2p": 98, "the rest": 2}, "states_at_the_fermi_level_per_eV_per_atom_of_its_element": {"At 6p": 0.001, "O 2p": 0.99}}, "structure": {"cell": {"a": 10.367, "c": 13.146}, "sites": [["K", "6a", 0, 0, 0.25], ["K", "18e", 0.3468, 0, 0.25], ["At", "6b", 0, 0, 0], ["O", "36f", 0.0196, 0.1664, 0.4124]], "relaxed_in": "r²SCAN", "starting_structure": "a guess, made by putting other elements into another crystal's structure, with its cell estimated from like compounds, by learned potentials and a fit to DFT's volumes"}, "ground_state": {"method": "r²SCAN", "program": "our DFT code", "energy_above_hull_meV_per_atom": 85, "magnetic_order": "ferromagnetic", "kind_of_order_is_decided_in_this_method": false}, "notes_on_the_results": {"notes": ["Within 1.5 eV of the Fermi level the density of states, per eV and atom and averaged over about 0.1 eV, is highest (2.07) at −1.30 eV. It stays above half of that from −1.53 to −0.78 eV, which reaches beyond those 1.5 eV. Within 1.5 eV of the Fermi level it is lowest (0.000) at +1.00 eV.", "The remaining notes are on the crystal's structure and ground state.", "The magnetic order is undecided, since the lowest states are too close to rank with confidence.", "The ground state's Fermi level lies about 0.2 eV below a gap of about 1.5 eV, with 2 holes between them for every 22 atoms."]}, "run_times": {"this_property": ["Our DFT code, r²SCAN single point with density of states (22 atoms, 5×5×5 k-mesh, 9×9×9 k-mesh for the density of states, spin-polarised): 1.9 min on 16 vCPUs (Intel Xeon)."]}}